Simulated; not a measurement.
{"formula": "Sr2Au6Sn3", "space_group": "P-62m", "property": "Bader charges", "method": {"name": "r²SCAN, with Bader's analysis of the density", "program": "our DFT code", "known_error": "In our tests on over 100 crystals, our DFT code's and VASP's mean charges of an element differed by 0.01 e in the median, and by about 0.3 e at most, in perchlorates, where our DFT code's match a calculation with all the electrons."}, "notes": ["Sites are numbered by element in the order of the structure's list, and are given only where an element's atoms differ by 0.05 e or more.", "A Bader charge is not an oxidation state: in a salt it's usually smaller, and in an alloy it also counts how the atoms share the space.", "Our own script averages the atoms' charges, and gives any maximum of the density on a bond between two like atoms of a non-metal or metalloid to those atoms.", "Electrons between the atoms, as in an electride, count as an atom's unless the density has a maximum there.", "The values leave out spin–orbit coupling."], "values": {"mean_charges_e": {"Sr": 1.47, "Au": -0.69, "Sn": 0.4}, "charges_of_unlike_sites_e": {"Au1": -0.6, "Au2": -0.78}, "mean_basin_volumes_Å3": {"Sr": 20.1, "Au": 27.3, "Sn": 22.9}}, "structure": {"cell": {"a": 8.143, "c": 4.746}, "sites": [["Sr", "2c", "1/3", "2/3", 0], ["Au", "3f", 0.1984, 0, 0], ["Au", "3g", 0.6807, 0, 0.5], ["Sn", "3g", 0.3522, 0, 0.5]], "relaxed_in": "r²SCAN", "starting_structure": "a guess, made by putting other elements into a known structure and scaling its cell"}, "ground_state": {"method": "r²SCAN", "program": "our DFT code", "energy_above_hull_meV_per_atom": 58, "magnetic_order": "none"}, "run_times": {"this_property": ["Our DFT code, r²SCAN single point with Bader charges (11 atoms, 396 k-points): 75 s on 4 vCPUs (Intel Xeon)."]}}